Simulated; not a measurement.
{"material": "P4₁2₁2 SiO₂(101) on R-3m Ca₂PI(0001)", "family": "junctions of semiconductors and insulators", "design": {"substrate": "Ca2PI", "film": "SiO2 P4_12_12", "fit": 1}, "method": "One abrupt interface between two stoichiometric slabs in vacuum, at 0 K, with the film strained to the substrate. Indices are on the axes of each space group's standard setting. Each crystal was relaxed beforehand in r²SCAN+rVV10 in VASP. The learned potential PET-MAD ranked its faces and endings, and with D3 chose the arrangement, and but for magnetic metals and some other magnets set the film's thinning and inner displacements and each slab's far face, which DFT holds as they are. r²SCAN+rVV10 in our DFT code (PAW, 480 eV, dipole correction) relaxed up to 6 Å on each side of the interface, and the same atoms of each slab alone, for up to three pairs of endings. The values are those of the pair with the highest work of separation less the cost of its two cuts, which is the potential's less what the bare slabs gain in DFT. Band edges are those of the unstrained bulk crystals in HSE06, plus any spin–orbit shift from r²SCAN in VASP, lined up by the atoms' potentials in each slab's middle, and followed to the interface along any field there.", "check_against_measurements": {"summary": "The valence offsets were compared with published measurements on 103 pairs, whatever face was measured, and the conduction offsets on 40, many of them derived from measured gaps. They were 0.91 and 0.93 eV off (root mean square). Half of the valence offsets were within 0.38 eV, but 19 missed by over 1 eV, and the worst by 3.9 eV. Sorted afterwards, those with a face that is said to be made neutral by a partly filled plane, or with a warning of a field, did no better than predicting no change, and those with a gap of over 6 eV were about 1.2 eV off. The work and the dipole are unchecked. About a fifth of the library was added after this comparison: most of its magnets, ordered alloys and semimetals, every crystal of over 24 atoms, and those with Pr, Nd or a noble gas.", "properties": {"valence offset": {"bar": "missed, with a mean error in a change of 0.92 eV, against a bar of 0.35 and 1.76 for predicting no change", "least_change_taken_as_resolved": "0.95 eV"}, "conduction offset": {"bar": "missed, with a mean error in a change of 0.70 eV, against a bar of 0.35 and 1.42 for predicting no change", "least_change_taken_as_resolved": "0.95 eV"}}}, "known_limit": "Our DFT code often warns that a k-mesh, which is shifted off Γ, lacks the crystal's symmetry. For 107 bulk crystals with that warning, the HSE06 gaps were within 0.1 eV of VASP's. Its effect on the slabs is untested.", "warnings": ["Nothing tests how far the two crystals would react in time, or whether this interface could be grown. Other faces, endings or oxygen contents can give very different values."], "caution": "Some of these results are doubtful; see the notes after them.", "substrate": {"formula": "Ca2PI", "space_group": "R-3m", "lattice_lengths_A": [4.289, 4.289, 22.14], "face": "(0001)", "cells_in_the_ending": 2, "outer_planes_before_relaxing": "I, Ca₂ at 2.3 Å", "on_the_relaxed_bare_face": "each element's outermost atom lies at a depth of 0.0 Å for I, 2.1 Å for Ca and 3.4 Å for P", "hse06_gap_eV": 2.32, "r2scan_rvv10_gap_without_spin_orbit_coupling_eV": 1.91, "spin_orbit_coupling_included": true, "bare_ionisation_energy_eV": 5.37, "bare_electron_affinity_eV": 3.05}, "film": {"formula": "SiO2", "space_group": "P4_12_12", "lattice_lengths_A": [4.954, 4.954, 6.855], "face": "(101)", "cells_in_the_ending": 1, "outer_planes_before_relaxing": "O, SiO at 1.5 Å, SiO₂ at 2.0 Å, SiO₂ at 2.5 Å", "on_the_relaxed_bare_face": "each element's outermost atom lies at a depth of 0.0 Å for O and 1.1 Å for Si", "note": "The lattice lengths are the unstrained crystal's, and the bare levels the strained film's.", "hse06_gap_eV": 7.56, "r2scan_rvv10_gap_without_spin_orbit_coupling_eV": 6.27, "spin_orbit_coupling_included": false, "bare_ionisation_energy_eV": 11.56, "bare_electron_affinity_eV": 4.01}, "fit": "3 cells of SiO₂(101) on 8 of Ca₂PI(0001), with [10-1] along [1-210], in 127.4 Å² and 276 atoms; the film is strained by +1.4% and +0.0% in the plane and +0.1% along its normal", "values": {"valence_offset_eV": -4.3, "conduction_offset_eV": 0.93, "work_of_separation_J_per_m2": 1.48, "shortest_distance_across_A": 2.15, "interface_dipole_eV": 1.89, "alignment": "straddling (type I), with the lower conduction edge in Ca₂PI and the higher valence edge in Ca₂PI"}, "standard_errors": {}, "definitions": {"valence_offset_eV": "The film's valence edge less the substrate's.", "conduction_offset_eV": "The film's conduction edge less the substrate's.", "work_of_separation_J_per_m2": "The energy to part the interface into two relaxed slabs, with the film still strained.", "shortest_distance_across_A": "The shortest distance between an atom of the substrate and one of the film.", "interface_dipole_eV": "How far joining raises the film's levels against the substrate's, from where a common vacuum level puts them."}, "search": ["the learned potential PET-MAD, with D3's dispersion, relaxed 32 placings, and has a work of separation of 1.54 J/m² for this one", "Ca₂PI(0001) is made neutral by a partly filled outer plane, and ends, before relaxing and in 2 cells of its face, in I, Ca₂ at 2.3 Å", "SiO₂ ends, before relaxing and in one cell of its face, in O, SiO at 1.5 Å, SiO₂ at 2.0 Å, SiO₂ at 2.5 Å", "SiO₂ is chiral, and the search may have laid it in either hand"], "other_endings": [], "bonding": "shortest distance across 2.15 Å (O–Ca, the film's atom first); contacts within 1.17 times their covalent radii and 0.7 Å of both atoms' shortest: O–Ca 3.1 per nm² at 2.15–2.54 Å, Si–I 2.4 per nm² at 2.47–2.51 Å", "structure": {"cell_A": [[-8.578, 0.0, 0.0], [0.0, -14.858, 0.0], [0.0, 0.0, 56.0]], "symbols": "I Ca Ca P P Ca Ca I I Ca Ca P P Ca Ca I I Ca Ca P P Ca Ca I I Ca Ca P P Ca Ca I I Ca Ca P P Ca Ca I I Ca Ca P P Ca Ca I I Ca Ca P P Ca Ca I I Ca Ca P P Ca Ca I I Ca Ca P P Ca Ca I I Ca Ca P P Ca Ca I I Ca Ca P P Ca Ca I I Ca Ca P P Ca Ca I O Si O O Si O O Si O O Si O O Si O O Si O O Si O O Si O O Si O O Si O O Si O O Si O O Si O O Si O O Si O O Si O O Si O O Si O O Si O O Si O O Si O O Si O O Si O O Si O O Si O O Si O O Si O O Si O O Si O O Si O O Si O O Si O O Si O O Si O O Si O O Si O O Si O O Si O O Si O O Si O O Si O O Si O O Si O O Si O O Si O O Si O O Si O O Si O O Si O O Si O O Si O O Si O O Si O O Si O O Si O O Si O O Si O O Si O O Si O O Si O", "substrate_atoms": 96, "positions_from_the_learned_potential_A": [[-4.41, -9.98, 6.86], [-6.33, -11.09, 9.09], [-0.14, -0.08, 8.91], [-4.3, -12.39, 10.53], [-8.58, -12.38, 10.29], [-6.49, -13.65, 11.77], [-4.24, -9.88, 11.85], [-2.14, -11.14, 14.08], [-6.43, -11.14, 14.08], [-4.29, -12.38, 16.37], [-8.58, -12.38, 16.37], [-4.29, -9.91, 17.77], [-6.43, -13.62, 17.77], [-6.43, -11.14, 19.18], [-2.14, -11.14, 19.18], [-0.0, -12.38, 21.46], [-4.29, -12.38, 21.46], [-4.28, -9.89, 23.79], [-6.41, -13.64, 23.63], [-2.13, -11.2, 25.2], [-6.46, -11.19, 25.1], [-6.39, -8.74, 26.61], [-8.31, -12.59, 26.74], [-2.49, -11.56, 28.62], [-6.56, -6.26, 6.86], [-8.47, -7.37, 9.09], [-2.28, -11.23, 8.91], [-6.44, -8.67, 10.53], [-2.14, -8.67, 10.29], [-0.06, -9.94, 11.77], [-6.39, -6.17, 11.85], [-4.29, -7.43, 14.08], [-0.0, -7.43, 14.08], [-6.43, -8.67, 16.37], [-2.14, -8.67, 16.37], [-6.43, -6.19, 17.77], [-0.0, -9.91, 17.77], [-0.0, -7.43, 19.18], [-4.29, -7.43, 19.18], [-2.14, -8.67, 21.46], [-6.43, -8.67, 21.46], [-6.43, -6.15, 23.82], [-0.0, -9.9, 23.8], [-4.29, -7.4, 25.19], [-8.54, -7.4, 25.28], [-8.32, -4.81, 26.84], [-2.1, -8.72, 26.46], [-3.35, -6.97, 28.66], [-2.27, -13.69, 6.86], [-4.18, -14.8, 9.09], [-6.57, -3.8, 8.91], [-2.15, -1.25, 10.53], [-6.43, -1.24, 10.29], [-4.34, -2.51, 11.77], [-2.1, -13.6, 11.85], [-0.0, -0.0, 14.08], [-4.29, -0.0, 14.08], [-2.14, -1.24, 16.37], [-6.43, -1.24, 16.37], [-2.14, -13.62, 17.77], [-4.29, -2.48, 17.77], [-4.29, -0.0, 19.18], [-0.0, -0.0, 19.18], [-6.43, -1.24, 21.46], [-2.14, -1.24, 21.46], [-2.14, -13.58, 23.72], [-4.27, -2.53, 23.77], [-8.54, -14.78, 24.99], [-4.29, -0.01, 25.08], [-4.46, -12.51, 26.47], [-6.52, -0.99, 26.69], [-3.92, -1.98, 28.61], [-0.13, -2.55, 6.86], [-2.04, -3.66, 9.09], [-4.43, -7.51, 8.91], [-0.01, -4.96, 10.53], [-4.29, -4.95, 10.29], [-2.2, -6.23, 11.77], [-8.53, -2.45, 11.85], [-6.43, -3.71, 14.08], [-2.14, -3.71, 14.08], [-8.58, -4.95, 16.37], [-4.29, -4.95, 16.37], [-0.0, -2.48, 17.77], [-2.14, -6.19, 17.77], [-2.14, -3.71, 19.18], [-6.43, -3.71, 19.18], [-4.29, -4.95, 21.46], [-0.0, -4.95, 21.46], [-0.05, -2.52, 23.75], [-2.12, -6.14, 23.89], [-6.47, -3.61, 25.07], [-2.18, -3.76, 25.23], [-2.03, -1.22, 26.34], [-4.66, -4.75, 26.81], [-0.13, -2.22, 28.43], [-0.97, -6.87, 49.14], [-0.2, -6.52, 47.86], [-7.1, -6.74, 47.85], [-0.28, -9.91, 47.32], [-4.18, -9.56, 46.94], [-4.59, -6.12, 47.04], [-5.37, -8.55, 47.03], [-5.97, -7.03, 46.8], [-0.69, -7.4, 46.51], [-2.74, -9.1, 46.65], [-1.07, -8.93, 46.36], [-6.39, -6.88, 45.27], [-0.91, -9.36, 44.82], [-5.91, -6.68, 43.73], [-4.33, -7.01, 43.71], [-6.18, -10.09, 43.32], [-1.32, -9.69, 43.32], [-1.83, -6.27, 43.21], [-2.54, -8.74, 42.84], [-3.05, -7.22, 42.74], [-6.76, -7.62, 42.74], [-0.03, -9.48, 42.37], [-7.03, -9.15, 42.32], [-3.5, -6.89, 41.23], [-6.51, -9.36, 40.81], [-2.97, -6.67, 39.72], [-1.39, -7.01, 39.68], [-3.23, -10.09, 39.3], [-6.96, -9.69, 39.3], [-7.47, -6.27, 39.19], [-8.18, -8.74, 38.82], [-0.11, -7.22, 38.72], [-3.82, -7.62, 38.72], [-5.67, -9.48, 38.35], [-4.09, -9.15, 38.3], [-0.56, -6.89, 37.21], [-3.57, -9.36, 36.79], [-0.03, -6.67, 35.7], [-7.03, -7.01, 35.66], [-0.29, -10.09, 35.28], [-4.02, -9.69, 35.28], [-4.52, -6.27, 35.17], [-5.24, -8.74, 34.8], [-5.74, -7.22, 34.7], [-0.88, -7.62, 34.7], [-2.72, -9.49, 34.31], [-1.14, -9.14, 34.32], [-6.26, -6.9, 33.2], [-0.49, -9.31, 32.84], [-5.77, -6.97, 31.67], [-4.2, -7.45, 31.77], [-5.94, -10.36, 31.08], [-0.98, -9.87, 31.44], [-1.71, -6.4, 31.48], [-2.23, -8.96, 30.93], [-2.8, -7.47, 31.02], [-6.68, -7.95, 30.78], [-8.42, -9.87, 30.33], [-6.85, -9.43, 30.11], [-6.47, -9.51, 28.6], [-0.97, -1.91, 49.14], [-0.2, -1.56, 47.86], [-7.1, -1.78, 47.85], [-0.28, -4.95, 47.32], [-4.18, -4.61, 46.94], [-4.59, -1.16, 47.04], [-5.37, -3.6, 47.03], [-5.97, -2.08, 46.8], [-0.69, -2.44, 46.51], [-2.74, -4.15, 46.65], [-1.07, -3.98, 46.36], [-6.39, -1.92, 45.27], [-0.91, -4.41, 44.82], [-5.91, -1.72, 43.73], [-4.33, -2.05, 43.71], [-6.18, -5.14, 43.32], [-1.32, -4.74, 43.32], [-1.83, -1.31, 43.21], [-2.54, -3.79, 42.84], [-3.05, -2.26, 42.74], [-6.76, -2.66, 42.74], [-0.03, -4.53, 42.37], [-7.03, -4.2, 42.32], [-3.5, -1.94, 41.23], [-6.51, -4.41, 40.81], [-2.97, -1.72, 39.72], [-1.39, -2.06, 39.68], [-3.23, -5.14, 39.3], [-6.96, -4.74, 39.3], [-7.47, -1.31, 39.19], [-8.18, -3.79, 38.82], [-0.11, -2.26, 38.72], [-3.82, -2.66, 38.72], [-5.67, -4.53, 38.35], [-4.09, -4.2, 38.3], [-0.56, -1.94, 37.21], [-3.57, -4.41, 36.79], [-0.03, -1.72, 35.7], [-7.03, -2.06, 35.66], [-0.29, -5.14, 35.28], [-4.02, -4.74, 35.28], [-4.52, -1.31, 35.17], [-5.24, -3.79, 34.8], [-5.74, -2.26, 34.7], [-0.88, -2.66, 34.7], [-2.73, -4.53, 34.31], [-1.15, -4.2, 34.3], [-6.23, -1.94, 33.16], [-0.6, -4.4, 32.79], [-5.8, -1.99, 31.6], [-4.17, -2.28, 31.71], [-5.79, -5.54, 30.96], [-1.04, -4.92, 31.34], [-1.68, -1.42, 31.24], [-2.23, -3.94, 30.77], [-2.83, -2.46, 30.86], [-6.51, -3.14, 30.73], [-8.35, -5.01, 30.35], [-6.77, -4.61, 30.04], [-6.47, -4.79, 28.48], [-0.97, -11.82, 49.14], [-0.2, -11.47, 47.86], [-7.1, -11.69, 47.85], [-0.28, -0.0, 47.32], [-4.18, -14.51, 46.94], [-4.59, -11.07, 47.04], [-5.37, -13.51, 47.03], [-5.97, -11.98, 46.8], [-0.69, -12.35, 46.51], [-2.74, -14.05, 46.65], [-1.07, -13.88, 46.36], [-6.39, -11.83, 45.27], [-0.91, -14.31, 44.82], [-5.91, -11.63, 43.73], [-4.33, -11.96, 43.71], [-6.18, -0.19, 43.32], [-1.32, -14.64, 43.32], [-1.83, -11.22, 43.21], [-2.54, -13.7, 42.84], [-3.05, -12.17, 42.74], [-6.76, -12.57, 42.74], [-0.03, -14.43, 42.37], [-7.03, -14.1, 42.32], [-3.5, -11.84, 41.23], [-6.51, -14.32, 40.81], [-2.97, -11.63, 39.72], [-1.39, -11.96, 39.68], [-3.23, -0.19, 39.3], [-6.96, -14.64, 39.3], [-7.47, -11.22, 39.19], [-8.18, -13.7, 38.82], [-0.11, -12.17, 38.72], [-3.82, -12.57, 38.72], [-5.67, -14.43, 38.35], [-4.09, -14.1, 38.3], [-0.56, -11.84, 37.21], [-3.57, -14.32, 36.79], [-0.03, -11.63, 35.7], [-7.03, -11.96, 35.66], [-0.29, -0.19, 35.28], [-4.02, -14.64, 35.28], [-4.52, -11.22, 35.17], [-5.24, -13.7, 34.8], [-5.74, -12.17, 34.7], [-0.88, -12.57, 34.7], [-2.73, -14.43, 34.31], [-1.15, -14.11, 34.31], [-6.22, -11.91, 33.17], [-0.61, -14.4, 32.8], [-5.73, -11.83, 31.65], [-4.11, -12.07, 31.65], [-6.08, -0.6, 30.8], [-1.08, -14.76, 31.32], [-1.54, -11.39, 31.67], [-2.36, -13.83, 30.92], [-2.69, -12.28, 31.02], [-6.44, -12.9, 30.69], [-8.48, -14.48, 30.29], [-6.87, -14.29, 29.96], [-6.67, -14.16, 28.37]], "relaxed_positions_A": [[-4.41, -9.98, 6.86], [-6.33, -11.09, 9.09], [-0.14, -0.08, 8.91], [-4.3, -12.39, 10.53], [-8.58, -12.38, 10.29], [-6.49, -13.65, 11.77], [-4.24, -9.88, 11.85], [-2.14, -11.14, 14.08], [-6.43, -11.14, 14.08], [-4.29, -12.38, 16.37], [-8.58, -12.38, 16.37], [-4.29, -9.91, 17.77], [-6.43, -13.62, 17.77], [-6.43, -11.14, 19.18], [-2.14, -11.14, 19.18], [0.0, -12.38, 21.46], [-4.29, -12.38, 21.46], [-4.33, -9.85, 23.74], [-6.44, -13.64, 23.6], [-2.19, -11.16, 25.15], [-6.49, -11.16, 25.06], [-6.42, -8.74, 26.59], [-8.53, -12.44, 26.48], [-2.57, -11.53, 28.6], [-6.56, -6.26, 6.86], [-8.47, -7.37, 9.09], [-2.28, -11.23, 8.91], [-6.44, -8.67, 10.53], [-2.14, -8.67, 10.29], [-0.06, -9.94, 11.77], [-6.39, -6.17, 11.85], [-4.29, -7.43, 14.08], [0.0, -7.43, 14.08], [-6.43, -8.67, 16.37], [-2.14, -8.67, 16.37], [-6.43, -6.19, 17.77], [0.0, -9.91, 17.77], [0.0, -7.43, 19.18], [-4.29, -7.43, 19.18], [-2.14, -8.67, 21.46], [-6.43, -8.67, 21.46], [-6.45, -6.12, 23.8], [-0.03, -9.85, 23.74], [-4.32, -7.38, 25.21], [-8.56, -7.38, 25.27], [-8.33, -4.82, 26.8], [-2.14, -8.68, 26.41], [-3.34, -6.96, 28.67], [-2.27, -13.69, 6.86], [-4.18, -14.8, 9.09], [-6.57, -3.8, 8.91], [-2.15, -1.25, 10.53], [-6.43, -1.24, 10.29], [-4.34, -2.51, 11.77], [-2.1, -13.6, 11.85], [0.0, 0.0, 14.08], [-4.29, 0.0, 14.08], [-2.14, -1.24, 16.37], [-6.43, -1.24, 16.37], [-2.14, -13.62, 17.77], [-4.29, -2.48, 17.77], [-4.29, 0.0, 19.18], [0.0, 0.0, 19.18], [-6.43, -1.24, 21.46], [-2.14, -1.24, 21.46], [-2.18, -13.58, 23.67], [-4.29, -2.51, 23.75], [-8.59, -14.77, 24.99], [-4.31, 0.0, 25.08], [-4.52, -12.5, 26.44], [-6.54, -0.96, 26.68], [-3.9, -2.02, 28.65], [-0.13, -2.55, 6.86], [-2.04, -3.66, 9.09], [-4.43, -7.51, 8.91], [-0.01, -4.96, 10.53], [-4.29, -4.95, 10.29], [-2.2, -6.23, 11.77], [-8.53, -2.45, 11.85], [-6.43, -3.71, 14.08], [-2.14, -3.71, 14.08], [-8.58, -4.95, 16.37], [-4.29, -4.95, 16.37], [0.0, -2.48, 17.77], [-2.14, -6.19, 17.77], [-2.14, -3.71, 19.18], [-6.43, -3.71, 19.18], [-4.29, -4.95, 21.46], [0.0, -4.95, 21.46], [-0.05, -2.51, 23.74], [-2.15, -6.12, 23.86], [-6.47, -3.6, 25.09], [-2.19, -3.74, 25.23], [-2.06, -1.22, 26.33], [-4.64, -4.76, 26.77], [-0.13, -2.25, 28.43], [-0.93, -6.9, 49.17], [-0.17, -6.55, 47.89], [-7.06, -6.77, 47.88], [-0.25, -9.94, 47.34], [-4.15, -9.59, 46.97], [-4.55, -6.15, 47.07], [-5.34, -8.59, 47.06], [-5.93, -7.06, 46.83], [-0.66, -7.43, 46.54], [-2.71, -9.13, 46.68], [-1.04, -8.96, 46.39], [-6.35, -6.91, 45.3], [-0.87, -9.39, 44.85], [-5.88, -6.71, 43.76], [-4.3, -7.04, 43.74], [-6.14, -10.12, 43.34], [-1.29, -9.72, 43.34], [-1.8, -6.3, 43.24], [-2.51, -8.78, 42.87], [-3.02, -7.25, 42.77], [-6.73, -7.65, 42.77], [0.0, -9.51, 42.4], [-7.0, -9.18, 42.35], [-3.47, -6.92, 41.26], [-6.48, -9.4, 40.84], [-2.94, -6.71, 39.75], [-1.36, -7.04, 39.7], [-3.2, -10.12, 39.32], [-6.93, -9.72, 39.32], [-7.43, -6.3, 39.22], [-8.15, -8.78, 38.85], [-0.07, -7.25, 38.75], [-3.79, -7.65, 38.75], [-5.63, -9.51, 38.38], [-4.05, -9.18, 38.33], [-0.52, -6.92, 37.24], [-3.53, -9.4, 36.82], [0.0, -6.71, 35.73], [-7.0, -7.04, 35.68], [-0.26, -10.12, 35.31], [-3.98, -9.72, 35.31], [-4.49, -6.3, 35.2], [-5.2, -8.78, 34.83], [-5.71, -7.25, 34.73], [-0.84, -7.65, 34.73], [-2.68, -9.52, 34.35], [-1.1, -9.18, 34.33], [-6.22, -6.9, 33.24], [-0.46, -9.35, 32.86], [-5.73, -6.99, 31.7], [-4.16, -7.45, 31.82], [-5.88, -10.39, 31.08], [-0.96, -9.9, 31.44], [-1.68, -6.43, 31.53], [-2.2, -8.97, 30.96], [-2.78, -7.48, 31.02], [-6.65, -7.98, 30.85], [-8.37, -9.89, 30.36], [-6.8, -9.43, 30.13], [-6.43, -9.46, 28.61], [-0.93, -1.95, 49.17], [-0.17, -1.6, 47.89], [-7.06, -1.81, 47.88], [-0.25, -4.98, 47.34], [-4.15, -4.64, 46.97], [-4.55, -1.19, 47.07], [-5.34, -3.63, 47.06], [-5.93, -2.11, 46.83], [-0.66, -2.47, 46.54], [-2.71, -4.18, 46.68], [-1.04, -4.01, 46.39], [-6.35, -1.96, 45.3], [-0.87, -4.44, 44.85], [-5.88, -1.75, 43.76], [-4.3, -2.08, 43.74], [-6.14, -5.17, 43.34], [-1.29, -4.77, 43.34], [-1.8, -1.35, 43.24], [-2.51, -3.82, 42.87], [-3.02, -2.29, 42.77], [-6.73, -2.7, 42.77], [0.0, -4.56, 42.4], [-7.0, -4.23, 42.35], [-3.47, -1.97, 41.26], [-6.48, -4.44, 40.84], [-2.94, -1.75, 39.75], [-1.36, -2.09, 39.7], [-3.2, -5.17, 39.32], [-6.93, -4.77, 39.32], [-7.43, -1.35, 39.22], [-8.15, -3.82, 38.85], [-0.07, -2.29, 38.75], [-3.79, -2.7, 38.75], [-5.63, -4.56, 38.38], [-4.05, -4.23, 38.33], [-0.52, -1.97, 37.24], [-3.53, -4.44, 36.82], [0.0, -1.75, 35.73], [-7.0, -2.09, 35.68], [-0.26, -5.17, 35.31], [-3.98, -4.77, 35.31], [-4.49, -1.35, 35.2], [-5.2, -3.82, 34.83], [-5.71, -2.29, 34.73], [-0.84, -2.7, 34.73], [-2.69, -4.56, 34.36], [-1.11, -4.23, 34.31], [-6.2, -2.0, 33.21], [-0.56, -4.43, 32.81], [-5.75, -2.04, 31.64], [-4.13, -2.36, 31.77], [-5.76, -5.56, 30.99], [-1.0, -4.95, 31.36], [-1.67, -1.44, 31.29], [-2.2, -3.97, 30.81], [-2.81, -2.49, 30.86], [-6.49, -3.17, 30.77], [-8.31, -5.04, 30.38], [-6.74, -4.63, 30.05], [-6.44, -4.8, 28.5], [-0.93, -11.85, 49.17], [-0.17, -11.5, 47.89], [-7.06, -11.72, 47.88], [-0.25, -0.03, 47.34], [-4.15, -14.54, 46.97], [-4.55, -11.1, 47.07], [-5.34, -13.54, 47.06], [-5.93, -12.01, 46.83], [-0.66, -12.38, 46.54], [-2.71, -14.08, 46.68], [-1.04, -13.92, 46.39], [-6.35, -11.86, 45.3], [-0.87, -14.35, 44.85], [-5.88, -11.66, 43.76], [-4.3, -11.99, 43.74], [-6.14, -0.22, 43.34], [-1.29, -14.68, 43.34], [-1.8, -11.25, 43.24], [-2.51, -13.73, 42.87], [-3.02, -12.2, 42.77], [-6.73, -12.6, 42.77], [0.0, -14.46, 42.4], [-7.0, -14.13, 42.35], [-3.47, -11.87, 41.26], [-6.48, -14.35, 40.84], [-2.94, -11.66, 39.75], [-1.36, -12.0, 39.7], [-3.2, -0.22, 39.32], [-6.93, -14.68, 39.32], [-7.43, -11.25, 39.22], [-8.15, -13.73, 38.85], [-0.07, -12.2, 38.75], [-3.79, -12.6, 38.75], [-5.63, -14.46, 38.38], [-4.05, -14.13, 38.33], [-0.52, -11.87, 37.24], [-3.53, -14.35, 36.82], [0.0, -11.66, 35.73], [-7.0, -12.0, 35.68], [-0.26, -0.22, 35.31], [-3.98, -14.68, 35.31], [-4.49, -11.25, 35.2], [-5.2, -13.73, 34.83], [-5.71, -12.2, 34.73], [-0.84, -12.6, 34.73], [-2.69, -14.46, 34.36], [-1.11, -14.14, 34.31], [-6.18, -11.91, 33.21], [-0.59, -14.42, 32.82], [-5.69, -11.86, 31.67], [-4.08, -12.13, 31.71], [-6.0, -0.62, 30.93], [-1.04, -14.8, 31.32], [-1.52, -11.41, 31.67], [-2.3, -13.85, 30.9], [-2.67, -12.3, 30.99], [-6.43, -12.93, 30.75], [-8.4, -14.55, 30.33], [-6.79, -14.35, 30.02], [-6.49, -14.3, 28.46]], "largest_force_eV_per_A": 0.046}, "notes_on_the_results": {"warnings": ["Ca₂PI's bare levels, and so the dipole, are those of its partly filled plane, and may be far from a real surface's. So may the line-up, where the crystals hardly bond.", "Alone, the slab of SiO₂ has states deep in its gap, as a face that isn't fully reconstructed does. Its bare levels, the dipole and the work may therefore be far from a real surface's, and so may the line-up where the crystals hardly bond.", "The joined cell has rearranged, moving an atom of I in Ca₂PI by 3.7 Å, and another search could end elsewhere."]}, "run_times": ["structure search with the learned potential PET-MAD and D3 (276 atoms): 812 s on 16 vCPUs (Intel Xeon).", "r²SCAN+rVV10 potentials and edges of a bulk crystal in our DFT code, 2 runs (4 to 12 atoms): 4 to 6 s each on 16 vCPUs (AMD EPYC).", "HSE06 band edges of a bulk crystal in our DFT code, 2 runs (4 to 12 atoms): 7 to 8 s each on 16 vCPUs (AMD EPYC).", "r²SCAN+rVV10 relaxation of a slab in our DFT code, 3 runs (96 to 276 atoms): 199 to 2,212 s each on 16 vCPUs (Intel Xeon).", "r²SCAN+rVV10 single point of a slab in our DFT code (276 atoms): 342 s on 60 vCPUs (Intel Xeon).", "r²SCAN+rVV10 single point of a slab in our DFT code, 2 runs (96 to 180 atoms): 134 to 201 s each on 16 vCPUs (Intel Xeon)."]}